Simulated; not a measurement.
{"material": "amorphous As₄₄Te₅₆", "family": "chalcogenide glasses", "design": {"Ge": 0, "As": 44, "Sb": 0, "Si": 0, "Ga": 0, "chalcogens": {"Te": 100}}, "nominal_atomic_percent": {"As": 44, "Te": 56.0}, "method": "One small cell of this glass, which a learned potential quenched from the melt. r²SCAN-D3 in the DFT code relaxed the atoms without spin, in a cell whose volume the potential had set, and HSE06 was run on the result. A gap lies between a cell's highest filled and lowest empty levels at Γ. The gap without tail states leaves about four orbitals per hundred atoms out of each band. The formation energy is from the elements' crystals, with no correction. The quench is many orders of magnitude faster than any real melt's, and the glass has no hydrogen or pores, so a deposited film may be denser or lighter. This composition may crystallise or unmix when it is really melted. In tests r²SCAN-D3 lowered the potential's resting cells by 20 to 75 meV/atom, so the potential's structures are approximate.", "check_against_measurements": "None of these values has been checked against measurements.", "atoms_in_the_cell": {"As": 36, "Te": 45}, "shows_crystalline_order": false, "formation_energy_ev_per_atom": 0.105, "r2scan_gap_ev": 0.591, "r2scan_gap_without_tail_states_ev": 1.056, "hse06_gap_ev": 0.775, "hse06_gap_without_tail_states_ev": 1.377, "relaxation": {"converged": true, "steps": 13, "energy_change_ev": -2.616, "largest_force_left_ev_per_angstrom": 0.053}, "structure_from_the_learned_potential": {"cubic_cell_side_angstrom": 13.746, "positions_angstrom": {"As": [[11.348, 13.639, 0.48], [1.835, 4.484, 9.154], [1.536, 5.164, 6.766], [9.074, 8.967, 5.617], [11.553, 4.528, 8.294], [1.193, 4.496, 1.599], [10.579, 5.7, 12.954], [6.77, 8.831, 6.606], [8.92, 2.047, 7.216], [11.812, 6.413, 5.19], [0.876, 12.03, 4.639], [12.204, 11.525, 7.108], [2.346, 11.462, 1.439], [0.254, 10.689, 8.644], [10.216, 1.476, 2.003], [1.35, 9.294, 6.872], [9.886, 3.305, 13.027], [3.007, 3.122, 12.254], [5.061, 3.102, 10.846], [4.834, 8.613, 0.622], [5.386, 11.362, 9.185], [2.759, 11.171, 6.023], [9.228, 5.925, 10.828], [7.217, 6.008, 12.313], [2.458, 9.249, 0.195], [6.204, 10.847, 5.239], [5.045, 11.26, 11.683], [13.573, 6.585, 1.279], [7.381, 3.568, 4.088], [7.072, 3.639, 6.574], [6.01, 9.027, 12.201], [4.992, 0.485, 13.486], [9.199, 6.575, 4.951], [12.656, 6.687, 7.59], [1.055, 12.301, 13.222], [13.637, 13.441, 6.434]], "Te": [[5.442, 5.653, 10.393], [12.591, 12.921, 10.87], [3.848, 6.333, 6.361], [1.9, 2.816, 5.473], [11.752, 11.714, 2.267], [11.134, 0.309, 4.242], [6.6, 6.017, 3.631], [7.965, 13.683, 12.39], [11.758, 9.086, 11.097], [3.277, 8.224, 8.329], [0.329, 7.525, 11.04], [8.002, 10.068, 3.496], [11.039, 3.126, 6.038], [12.998, 10.276, 0.154], [10.782, 13.019, 8.746], [8.391, 5.793, 7.327], [13.54, 2.812, 8.796], [7.388, 3.762, 13.718], [11.442, 5.36, 2.225], [2.97, 0.482, 11.77], [5.203, 2.08, 3.845], [10.758, 8.353, 8.513], [9.256, 3.321, 10.458], [4.905, 12.142, 1.37], [2.177, 0.182, 3.449], [0.895, 7.98, 3.308], [3.911, 6.219, 13.741], [9.389, 11.296, 11.77], [5.624, 0.526, 6.534], [8.315, 0.177, 5.451], [13.025, 1.837, 11.626], [2.635, 10.164, 11.448], [3.349, 5.633, 2.677], [3.998, 2.585, 0.987], [8.068, 0.023, 1.511], [4.08, 9.755, 4.143], [3.677, 2.697, 8.6], [1.711, 12.894, 8.336], [13.593, 3.646, 3.697], [6.595, 13.692, 9.207], [0.053, 0.855, 0.681], [8.197, 9.615, 13.566], [12.2, 8.878, 4.375], [12.988, 5.128, 11.993], [7.531, 9.849, 8.902]]}}, "structure_relaxed_by_dft": {"cubic_cell_side_angstrom": 13.746, "positions_angstrom": {"As": [[11.073, 13.569, 0.691], [1.792, 4.45, 9.136], [1.643, 5.379, 6.837], [9.065, 9.28, 5.408], [11.424, 4.649, 8.268], [1.528, 4.434, 1.632], [10.753, 5.689, 12.745], [6.783, 8.973, 6.328], [8.857, 2.223, 7.241], [11.748, 6.366, 5.052], [1.098, 12.343, 4.518], [12.449, 11.829, 6.851], [1.698, 11.086, 1.34], [0.281, 10.947, 8.564], [10.221, 1.477, 2.355], [1.394, 9.526, 6.831], [10.25, 3.283, 13.134], [2.997, 2.894, 12.202], [5.06, 2.843, 10.847], [4.599, 8.88, 0.62], [5.389, 11.336, 9.181], [2.85, 11.32, 5.951], [9.276, 5.501, 10.705], [7.434, 5.789, 12.313], [2.245, 9.119, 13.675], [6.15, 10.866, 4.792], [5.115, 11.14, 11.659], [0.054, 6.434, 1.416], [7.822, 3.589, 4.194], [7.028, 3.806, 6.508], [5.487, 8.748, 12.048], [4.811, 0.154, 13.529], [9.255, 6.804, 5.243], [12.442, 6.779, 7.422], [0.655, 12.203, 13.129], [0.227, 0.012, 6.361]], "Te": [[5.432, 5.429, 10.617], [11.957, 12.998, 10.884], [4.009, 6.447, 6.739], [2.47, 3.271, 5.426], [11.451, 11.708, 2.514], [11.302, 0.206, 4.382], [7.631, 6.118, 3.312], [8.038, 0.306, 13.118], [11.703, 9.363, 11.249], [3.229, 8.482, 8.449], [0.103, 7.808, 10.719], [7.75, 9.709, 3.074], [10.925, 3.257, 5.982], [12.592, 10.228, 0.185], [10.735, 13.038, 8.471], [8.301, 5.916, 7.527], [13.477, 2.915, 8.499], [7.735, 3.671, 0.137], [11.814, 4.876, 2.067], [2.766, 0.283, 11.833], [5.461, 2.468, 3.94], [10.659, 8.578, 8.178], [9.449, 2.886, 10.606], [4.191, 12.133, 1.666], [2.414, 0.522, 3.291], [0.975, 7.502, 3.667], [4.415, 6.188, 0.587], [8.627, 11.418, 11.949], [5.798, 0.466, 6.922], [8.349, 0.093, 5.744], [13.168, 1.868, 11.401], [2.572, 10.338, 11.318], [3.434, 5.548, 3.133], [4.216, 2.568, 0.828], [7.913, 0.192, 2.155], [3.875, 9.692, 4.132], [3.684, 2.688, 8.588], [1.777, 13.133, 8.433], [0.147, 3.112, 3.524], [6.635, 13.584, 9.514], [13.539, 0.803, 0.484], [7.993, 8.853, 12.878], [12.224, 8.784, 4.19], [13.02, 5.171, 11.593], [7.406, 9.697, 8.799]]}}, "run_times": ["a learned potential's quench at 0.5 K/ps in LAMMPS, 4 melts to a run, 4 runs (400 atoms): 4,071 to 4,102 s each on 4 vCPUs (Intel Xeon).", "a learned potential's quench of 6 small cells in LAMMPS (82 atoms): 219 s on 4 vCPUs (AMD EPYC).", "r²SCAN-D3 relaxation, 6 runs (81 to 82 atoms): 141 to 440 s each on 16 vCPUs (AMD EPYC, Intel Xeon).", "r²SCAN-D3 single point, 6 runs (81 to 82 atoms): 9 to 15 s each on 16 vCPUs (AMD EPYC, Intel Xeon).", "HSE06 single point, 6 runs (81 to 82 atoms): 28 to 60 s each on 16 vCPUs (AMD EPYC, Intel Xeon)."]}